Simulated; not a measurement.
{"formula": "GeIrSe", "space_group": "P2_1/c", "property": "effective masses", "method": {"name": "r²SCAN without spin–orbit coupling or phonons, as the bare bands' conductivity masses, averaged over each edge's carriers at 300 K", "program": "The DFT code and BoltzTraP2 26.3.1", "known_error": "In our tests against HSE06 with spin–orbit coupling, r²SCAN's mean masses were 8% off for the electrons of 12 semiconductors and 13% off for the holes of nine, which were mostly too light."}, "notes": ["A carrier's mass is the harmonic mean over directions.", "The distance to the next band is the least at one k-point, among the states within 0.1 eV of the edge.", "Spin–orbit coupling on its heavy atoms can change the masses markedly.", "Coordinates of k are in the reciprocal axes of the conventional cell."], "values": {"electron_mass_mₑ": 0.52, "electron_masses_by_direction_mₑ": {"along b": 0.33, "at 7° from the normal to the ab plane": 0.49, "at 7° from a": 1.4}, "electron_density_of_states_mass_mₑ": 1.8, "effective_density_of_conduction_states_at_300_K_per_cm3": 6.2e+19, "conduction_bottom_at": "near k = (0.13, 0.4, −0.42)", "distance_to_the_next_conduction_band_eV": 0.0, "hole_mass_mₑ": 0.43, "hole_masses_by_direction_mₑ": {"at 8° from the normal to the bc plane": 0.23, "along b": 0.67, "at 8° from c": 0.86}, "hole_density_of_states_mass_mₑ": 0.5, "effective_density_of_valence_states_at_300_K_per_cm3": 8.8e+18, "valence_top_at": "zone-boundary point k = (0.5, 0, 0)", "distance_to_the_next_valence_band_eV": 0.31}, "structure": {"cell": {"a": 6.155, "b": 6.15, "c": 6.263, "beta": 113.4}, "sites": [["Ge", "4e", 0.1551, 0.1416, 0.3257], ["Ir", "4e", 0.2286, 0.0035, 0.7089], ["Se", "4e", 0.3405, 0.6194, 0.6319]], "relaxed_in": "r²SCAN", "starting_structure": "a guess, made by putting other elements into another crystal's structure, and relaxing or resizing it with learned potentials"}, "ground_state": {"method": "r²SCAN", "program": "dft", "energy_above_hull_meV_per_atom": 0, "magnetic_order": "none"}, "notes_on_the_results": {"notes": ["The remaining notes are on the crystal's structure and ground state.", "An estimate puts this formula's other structure higher. It rests on a stored DFT result in the DFT code's r²SCAN+rVV10, shifted by a fit to the scale of the DFT code's r²SCAN. Only the shift depends on a structure that a learned potential relaxed.", "At its size, the gap in r²SCAN is typically 20 to 40% too narrow, by our tests, and can be under half the real one."]}, "run_times": {"this_property": ["r²SCAN single point with band energies, 5 runs (12 atoms, 48 k-points): from 6 s (bands at 75 k-points) to 16 s (bands at 244 k-points) on 16 vCPUs, summing to 62 s.", "r²SCAN single point with band energies, 2 runs (12 atoms, 48 k-points): 5 s (bands at 1 k-point) and 28 s (bands at 70 k-points) on 4 vCPUs.", "BoltzTraP2, band interpolation and Boltzmann transport (12 atoms, 4 bands, 619 irreducible k-points): 26 s on 4 vCPUs (Intel Xeon).", "Together these used 20 vCPU-minutes."]}}